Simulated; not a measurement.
{"formula": "CaLa2Se4", "space_group": "Fd-3m", "property": "orbital make-up of the electronic states", "method": {"name": "r²SCAN+rVV10, with Löwdin's projections of the states", "program": "our DFT code", "known_error": "In our tests on 61 crystals, our DFT code and VASP agreed within 0.05 eV on a centre and 1 point on a share nine times in ten, but another choice of orbitals often changes a share by 10 to 60% of itself, and typically moves a centre by 0.1 eV, or by 0.3 for an early metal's d and 0.7 for a metal's p."}, "notes": ["Our DFT code projects the states on free atoms' orbitals, made orthogonal by Löwdin's method, and our own script averages over energy, so counts and shares are approximate.", "A shell's centre is the mean energy of the middle 80% of its filled states, over all its element's atoms, and its marks are the means around their 10% and 90% points. Its count includes its share of the bonds, so a formally empty shell has one too.", "Energies are from the valence-band top, and states are counted down to −12 eV, or −17 for La 5d and Se 4p. A shell may have gaps between its marks, so its centre is a mean and needn't be a level. Weight in a distant band can pull a mark far out, and the centre too.", "The shares of the highest filled and the lowest empty state are means over any states that are degenerate with them. Those within 0.3 eV can differ, since a flatter band nearby can outweigh that state.", "The rest of the states lies in shells that aren't named, such as most elements' outer s, or in no orbital, as between the atoms. Most metals' empty p shells aren't projected on, so their neighbours' counts and shares take in part of that weight.", "The empty d shell of Ca is projected on for the shares, and not for the counts.", "The d shells of Ca and La are wide enough to take in part of the neighbours' states, so their weight in the filled states can be too high.", "The f shell of La is empty in the free atom, so its count is mixed in from other states, and its weight in the filled states depends much on the projection.", "r²SCAN puts the empty f levels of La too low, so their share of the lowest empty states can be too high.", "These states are calculated without spin–orbit coupling, which would split Se 4p.", "The remaining notes are on the crystal's structure and ground state.", "The gap in r²SCAN+rVV10 is typically 20 to 30% too narrow, by our tests."], "caution": "The crystal's structure or ground state is in some doubt; see the notes after the results.", "values": {"filled_shells": {"La 5d": {"electrons_per_atom": 1.7, "centre_eV": null, "lower_mark_eV": null, "upper_mark_eV": -0.7}, "La 4f": {"electrons_per_atom": 0.2, "centre_eV": -0.58, "lower_mark_eV": -3.1, "upper_mark_eV": -0.1}, "Se 4p": {"electrons_per_atom": 4.9, "centre_eV": -1.08, "lower_mark_eV": -2.0, "upper_mark_eV": -0.2}}, "shares_within_0.3_eV_of_the_valence_band_top_percent": {"Se 4p": 89, "La 4f": 5, "La 5d": 2, "Ca 3d": 2, "the rest": 2}, "shares_within_0.3_eV_of_the_conduction_band_bottom_percent": {"La 5d": 80, "Ca 3d": 8, "La 4f": 4, "Se 4p": 4, "the rest": 4}, "shares_of_the_highest_filled_state_percent": {"Se 4p": 93, "La 4f": 4, "the rest": 2}, "shares_of_the_lowest_empty_state_percent": {"La 5d": 85, "Ca 3d": 9, "Se 4p": 2, "the rest": 3}}, "structure": {"origin_choice": 2, "cell": {"a": 12.397}, "sites": [["La", "16c", 0, 0, 0], ["Ca", "8b", 0.375, 0.375, 0.375], ["Se", "32e", 0.2423, 0.2423, 0.2423]], "relaxed_in": "r²SCAN+rVV10", "starting_structure": "a guess, made by putting other elements into a known structure and scaling its cell"}, "ground_state": {"method": "r²SCAN+rVV10", "program": "our DFT code", "energy_above_hull_meV_per_atom": 149, "magnetic_order": "none"}, "notes_on_the_results": {"notes": ["Part of La 5d lies far down, among the s bands, which pull its lower mark down to −10.4 eV, and can pull its centre too, which comes out at −2.24 eV, so neither is given as a value.", "The remaining notes are on the crystal's structure and ground state.", "Another structure of this formula, one built by analogy with a form of SrLa₂Se₄, in space group I-42d, lies 143 meV per atom below the crystal."]}, "run_times": {"this_property": ["Our DFT code, r²SCAN+rVV10 single point with density of states, 2 runs (14 atoms, 4×4×4 k-mesh, 8×8×8 k-mesh for the density of states): 18 to 27 s each on 16 vCPUs.", "Of these, the runs added for the analysis of the shells (methods run: r²SCAN+rVV10) used 7.2 vCPU-minutes.", "Of these, the runs added for the analysis of the band edges (methods run: r²SCAN+rVV10) used 4.8 vCPU-minutes.", "A calculation may also rest on runs that weren't added for it."]}}